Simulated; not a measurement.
{"series": "Paramagnetic defects on a site of O in rock-salt MgO, at the charge 0", "what_changes": "what is there (a small v is a vacancy)", "about": "These values are gathered from the members' own records, and the series may have further members that aren't given here. A pair of members is compared in the methods that have both. The methods disagree on it if two put it in opposite orders, each by more than any stated margin, and it's otherwise too close to tell if one is within that margin. Signs are counted likewise. A percentage is null where the mean size is within the margin. Agreement between methods doesn't show that they're right.", "quantities": [{"quantity": "the principal hyperfine coupling of ²⁵Mg, for the shell and along the axis where it's largest in HSE06, in MHz", "methods_and_checks": ["These are calculated by DFT in VASP, in HSE06, a dielectric-dependent PBE0, r²SCAN and PBEsol, all at HSE06's static structure, with no spin–orbit coupling. Even in the hybrids, a small isotropic part can be off by tens of per cent or more for that reason, as each record's tests on radicals show. Each cell has one k-point. For the same spin density a coupling goes as 1/S. Against measured couplings, HSE06's median error in size was 7% for nuclei other than transition-metal guests' own, which passed our check, and 39% for those, which missed it: d³ and d⁵ ions were too small, and the d⁷ and d⁸ ions of Co, Ni and Cu too large."], "members": [{"member": "C_O, S = 1", "HSE06": -6.12, "DD-PBE0": -6.25, "r²SCAN": -5.44, "PBEsol": -5.72}, {"member": "N_O, S = 1/2", "HSE06": -2.06, "DD-PBE0": -2.33, "r²SCAN": -1.52, "PBEsol": -1.1}, {"member": "P_O, S = 1/2", "HSE06": -6.02, "DD-PBE0": -6.31, "r²SCAN": -5.32, "PBEsol": -5.35}], "agreement": {"margin": 1.0, "all methods": {"on_each_member's_sign": {"agree": 3, "disagree": 0}, "on_each_pair's_order": {"agree": 2, "disagree": 0, "too_close_to_tell": 1}}, "DD-PBE0 against HSE06": {"on_each_member's_sign": {"agree": 3, "disagree": 0}, "on_each_pair's_order": {"agree": 2, "disagree": 0, "too_close_to_tell": 1}, "mean_difference": -0.23, "mean_absolute_difference_as_percent_of_the_mean_size": 4.9, "mean_absolute_difference_in_changes_between_members_as_percent_of_their_mean_size": 3.9}, "r²SCAN against HSE06": {"on_each_member's_sign": {"agree": 3, "disagree": 0}, "on_each_pair's_order": {"agree": 2, "disagree": 0, "too_close_to_tell": 1}, "mean_difference": 0.64, "mean_absolute_difference_as_percent_of_the_mean_size": 13.5, "mean_absolute_difference_in_changes_between_members_as_percent_of_their_mean_size": 3.9}, "PBEsol against HSE06": {"on_each_member's_sign": {"agree": 3, "disagree": 0}, "on_each_pair's_order": {"agree": 2, "disagree": 0, "too_close_to_tell": 1}, "mean_difference": 0.677, "mean_absolute_difference_as_percent_of_the_mean_size": 14.3, "mean_absolute_difference_in_changes_between_members_as_percent_of_their_mean_size": 13.8}}}, {"quantity": "the principal hyperfine coupling of ¹⁷O, for the shell and along the axis where it's largest in HSE06, in MHz", "methods_and_checks": ["These are calculated by DFT in VASP, in HSE06, a dielectric-dependent PBE0, r²SCAN and PBEsol, all at HSE06's static structure, with no spin–orbit coupling. Even in the hybrids, a small isotropic part can be off by tens of per cent or more for that reason, as each record's tests on radicals show. Each cell has one k-point. For the same spin density a coupling goes as 1/S. Against measured couplings, HSE06's median error in size was 7% for nuclei other than transition-metal guests' own, which passed our check, and 39% for those, which missed it: d³ and d⁵ ions were too small, and the d⁷ and d⁸ ions of Co, Ni and Cu too large."], "members": [{"member": "C_O, S = 1", "HSE06": -15.2, "DD-PBE0": -15.3, "r²SCAN": -16.7, "PBEsol": -15.0}, {"member": "N_O, S = 1/2", "HSE06": -15.3, "DD-PBE0": -15.0, "r²SCAN": -17.9, "PBEsol": -16.6}, {"member": "P_O, S = 1/2", "HSE06": -30.9, "DD-PBE0": -31.3, "r²SCAN": -33.9, "PBEsol": -29.4}], "agreement": {"margin": 1.0, "all methods": {"on_each_member's_sign": {"agree": 3, "disagree": 0}, "on_each_pair's_order": {"agree": 2, "disagree": 0, "too_close_to_tell": 1}}, "DD-PBE0 against HSE06": {"on_each_member's_sign": {"agree": 3, "disagree": 0}, "on_each_pair's_order": {"agree": 2, "disagree": 0, "too_close_to_tell": 1}, "mean_difference": -0.0667, "mean_absolute_difference_as_percent_of_the_mean_size": 1.3, "mean_absolute_difference_in_changes_between_members_as_percent_of_their_mean_size": 4.5}, "r²SCAN against HSE06": {"on_each_member's_sign": {"agree": 3, "disagree": 0}, "on_each_pair's_order": {"agree": 2, "disagree": 0, "too_close_to_tell": 1}, "mean_difference": -2.37, "mean_absolute_difference_as_percent_of_the_mean_size": 11.6, "mean_absolute_difference_in_changes_between_members_as_percent_of_their_mean_size": 9.6}, "PBEsol against HSE06": {"on_each_member's_sign": {"agree": 3, "disagree": 0}, "on_each_pair's_order": {"agree": 2, "disagree": 0, "too_close_to_tell": 1}, "mean_difference": 0.133, "mean_absolute_difference_as_percent_of_the_mean_size": 4.9, "mean_absolute_difference_in_changes_between_members_as_percent_of_their_mean_size": 17.8}}}]}